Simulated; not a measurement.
{"material": "Fm-3m TiC(100) on I-42d AgInS₂(101)", "family": "metals on semiconductors and insulators", "design": {"substrate": "AgInS2", "film": "TiC", "fit": 1}, "method": "One abrupt interface between two stoichiometric slabs in vacuum, at 0 K, with the film strained to the substrate. Indices are on the axes of each space group's standard setting. Each crystal was relaxed beforehand in r²SCAN+rVV10 in VASP. The learned potential PET-MAD ranked its faces and endings, and with D3 chose the arrangement, and but for magnetic metals and some other magnets set the film's thinning and inner displacements and each slab's far face, which DFT holds as they are. r²SCAN+rVV10 in our DFT code (PAW, 480 eV, dipole correction) relaxed up to 6 Å on each side of the interface, and the same atoms of each slab alone, for up to three pairs of endings. The values are those of the pair with the highest work of separation less the cost of its two cuts, which is the potential's less what the bare slabs gain in DFT. Band edges are those of the unstrained bulk crystals in HSE06, plus any spin–orbit shift from r²SCAN in VASP, lined up by the atoms' potentials in each slab's middle, and followed to the interface along any field there.", "check_against_measurements": {"summary": "The barriers were compared with published measurements on 249 pairs, whatever face was measured and with a pair's two barriers related by its measured gap, and were 0.45 eV off for electrons and 0.53 for holes (root mean square), with the largest misses on wide gaps. Their differences between two substrates under one metal beat predicting none, though for electrons only narrowly without the gaps of over 5 eV, but those between two metals on one substrate didn't: they were 0.44 eV off against 0.38, though 70% of those measured at 0.2 eV or more had the right sign. The works were compared with those of 62 pairs, mostly from liquid drops on ceramics or glass and then raised by 28% (the median by which the solid metals' calculated surface energies exceed their liquids' measured surface tensions), and were 0.76 J/m² too high on average, most of all on nitrides, SiC and diamond, and their differences were worse than predicting none (1.04 against 0.54 J/m²). The dipole is unchecked. Where two metals' barriers were calculated to differ by 0.65 eV or more, the measured difference was typically a third of that, so a ranking of metals is the calculation's, and may not hold in real contacts. The 25 electron barriers that were calculated at 0.6 eV or less, with 1.5 eV or more for holes, were 0.5 eV too low on average. About a fifth of the library was added after this comparison: most of its magnets, ordered alloys and semimetals, every crystal of over 24 atoms, and those with Pr, Nd or a noble gas. Eleven electron barriers with those metals, seven of them Cr's, were then 0.77 eV off, or 0.43 without Cr on BN, which was 2.2 eV too low. Three more were stopped unfinished.", "properties": {"electron barrier": {"bar": "missed, with an error in a change of substrate of 0.63 eV, against a bar of 0.40 and 1.31 for predicting no change", "least_change_taken_as_resolved": "0.65 eV"}, "hole barrier": {"bar": "missed, with an error in a change of substrate of 0.80 eV, against a bar of 0.40 and 1.71 for predicting no change", "least_change_taken_as_resolved": "0.8 eV"}}, "failed": {"a barrier's change between two metals on one substrate": "an error of 0.44 eV, against a bar of 0.40 and 0.38 for predicting no change", "work of separation": "an error in a change of 1.04 J/m², against a bar of 0.45 and 0.54 for predicting no change"}}, "warnings": ["Nothing tests how far the two crystals would react in time, or whether this interface could be grown. Other faces, endings or oxygen contents can give very different values."], "caution": "Some of these results are doubtful; see the notes after them.", "substrate": {"formula": "AgInS2", "space_group": "I-42d", "lattice_lengths_A": [5.877, 5.877, 11.228], "face": "(101)", "cells_in_the_ending": 1, "outer_planes_before_relaxing": "Ag, S at 0.7 Å, Ag at 1.3 Å, S at 2.0 Å", "on_the_relaxed_bare_face": "each element's outermost atom lies at a depth of 0.0 Å for S, 0.6 Å for Ag and 2.1 Å for In", "hse06_gap_eV": 1.45, "r2scan_rvv10_gap_without_spin_orbit_coupling_eV": 0.78, "spin_orbit_coupling_included": true, "bare_ionisation_energy_eV": 6.26, "bare_electron_affinity_eV": 4.8}, "film": {"formula": "TiC", "space_group": "Fm-3m", "lattice_lengths_A": [4.326, 4.326, 4.326], "face": "(100)", "cells_in_the_ending": 1, "outer_planes_before_relaxing": "TiC, TiC at 2.2 Å", "on_the_relaxed_bare_face": "each element's outermost atom lies at a depth of 0.0 Å for C and 0.1 Å for Ti", "note": "The lattice lengths are the unstrained crystal's, and the bare levels the strained film's.", "bare_work_function_eV": 4.58}, "fit": "4 cells of TiC(100) on 1 of AgInS₂(101), with [01-1] along [010], in 37.2 Å² and 88 atoms; the film is strained by +3.6% and −3.9% in the plane and +0.2% along its normal", "values": {"electron_barrier_eV": 0.55, "hole_barrier_eV": 0.9, "work_of_separation_J_per_m2": 0.9, "shortest_distance_across_A": 2.18, "interface_dipole_eV": -0.78}, "standard_errors": {}, "definitions": {"electron_barrier_eV": "The substrate's conduction edge less the Fermi level.", "hole_barrier_eV": "The Fermi level less the substrate's valence edge.", "work_of_separation_J_per_m2": "The energy to part the interface into two relaxed slabs, with the film still strained.", "shortest_distance_across_A": "The shortest distance between an atom of the substrate and one of the film.", "interface_dipole_eV": "How far joining raises the film's levels against the substrate's, from where a common vacuum level puts them."}, "search": ["the learned potential PET-MAD, with D3's dispersion, relaxed 32 placings of 2 pairs of endings, and has a work of separation of 1.06 J/m² for this one", "AgInS₂ ends, before relaxing and in one cell of its face, in Ag, S at 0.7 Å, Ag at 1.3 Å, S at 2.0 Å", "TiC ends, before relaxing and in one cell of its face, in TiC, TiC at 2.2 Å"], "other_endings": ["in the same DFT with AgInS₂ ending in S, In at 0.6 Å, S at 1.2 Å, In at 1.9 Å, which ranks 0.07 J/m² behind: electron barrier 0.85 eV, hole barrier 0.60 eV, dipole −1.24 eV and work of separation 0.83 J/m², with a bare ionisation energy of 6.42 eV for AgInS₂ and C–In nearest across (its joined cell's furthest atom, of S, moved 0.79 Å)"], "bonding": "shortest distance across 2.18 Å (C–Ag, the film's atom first); contacts within 1.17 times their covalent radii and 0.7 Å of both atoms' shortest: C–Ag 5.4 per nm² at 2.18–2.24 Å, Ti–S 2.7 per nm² at 2.54 Å", "structure": {"cell_A": [[5.877, 0.0, 0.0], [2.938, 6.336, 0.0], [0.0, 0.0, 51.2]], "symbols": "S In S In S Ag S Ag S In S In S Ag S Ag S In S In S Ag S Ag S In S In S Ag S Ag S In S In S Ag S Ag Ti C Ti C Ti C Ti C Ti C Ti C Ti C Ti C Ti C Ti C Ti C Ti C Ti C Ti C Ti C Ti C Ti C Ti C Ti C Ti C Ti C Ti C Ti C Ti C", "substrate_atoms": 40, "positions_from_the_learned_potential_A": [[7.22, 4.84, 6.82], [3.32, 0.31, 8.03], [4.41, 2.44, 7.73], [2.95, 4.23, 8.54], [4.25, 6.24, 9.34], [5.68, 1.95, 9.85], [7.44, 3.68, 10.56], [5.9, 5.59, 11.18], [4.41, 1.24, 11.93], [2.94, 3.13, 12.53], [4.35, 5.06, 13.18], [5.88, 0.65, 13.83], [1.47, 2.54, 14.42], [5.88, 4.5, 15.13], [4.47, 0.09, 15.78], [2.94, 2.01, 16.43], [4.41, 3.96, 17.13], [2.94, 5.86, 17.73], [1.41, 1.45, 18.38], [5.88, 3.37, 19.03], [7.35, 5.27, 19.63], [2.94, 0.89, 20.34], [4.47, 2.81, 20.99], [2.94, 4.74, 21.64], [1.47, 0.35, 22.34], [5.88, 2.25, 22.94], [7.29, 4.17, 23.59], [5.88, 6.1, 24.24], [4.41, 1.66, 24.84], [2.94, 3.61, 25.54], [4.47, 5.54, 26.19], [5.68, 0.94, 26.95], [7.22, 2.96, 27.38], [5.83, 4.85, 28.13], [4.33, 0.34, 28.98], [2.86, 2.35, 29.24], [4.1, 4.4, 29.87], [8.25, 6.2, 31.31], [1.37, 1.58, 30.95], [5.57, 3.34, 31.45], [2.68, 0.03, 44.27], [4.15, 4.78, 44.38], [4.15, 4.78, 42.18], [2.68, 0.02, 42.2], [2.68, 0.03, 40.04], [4.15, 4.78, 40.05], [4.15, 4.78, 37.89], [2.68, 0.03, 37.88], [2.67, 0.04, 35.74], [4.14, 4.78, 35.71], [4.14, 4.77, 33.65], [2.69, 0.02, 33.59], [5.62, 0.03, 44.27], [7.09, 4.78, 44.38], [7.09, 4.78, 42.18], [5.62, 0.02, 42.2], [5.62, 0.03, 40.04], [7.09, 4.78, 40.05], [7.09, 4.78, 37.89], [5.62, 0.03, 37.87], [5.63, 0.04, 35.74], [7.09, 4.78, 35.72], [7.08, 4.79, 33.69], [5.61, 0.01, 33.5], [5.62, 3.19, 44.27], [4.15, 1.61, 44.38], [4.15, 1.61, 42.18], [5.62, 3.19, 42.2], [5.62, 3.19, 40.04], [4.15, 1.61, 40.05], [4.15, 1.61, 37.89], [5.62, 3.19, 37.88], [5.63, 3.18, 35.74], [4.15, 1.61, 35.71], [4.13, 1.6, 33.67], [5.61, 3.2, 33.59], [2.68, 3.19, 44.27], [1.21, 1.61, 44.38], [1.21, 1.61, 42.18], [2.68, 3.19, 42.2], [2.68, 3.19, 40.04], [1.21, 1.61, 40.05], [1.21, 1.61, 37.89], [2.68, 3.19, 37.88], [2.67, 3.19, 35.74], [1.21, 1.61, 35.71], [1.24, 1.64, 33.48], [2.69, 3.2, 33.58]], "relaxed_positions_A": [[7.22, 4.84, 6.82], [3.32, 0.31, 8.03], [4.41, 2.44, 7.73], [2.95, 4.23, 8.54], [4.25, 6.24, 9.34], [5.68, 1.95, 9.85], [7.44, 3.68, 10.56], [5.9, 5.59, 11.18], [4.41, 1.24, 11.93], [2.94, 3.13, 12.53], [4.35, 5.06, 13.18], [5.88, 0.65, 13.83], [1.47, 2.54, 14.42], [5.88, 4.5, 15.13], [4.47, 0.09, 15.78], [2.94, 2.01, 16.43], [4.41, 3.96, 17.13], [2.94, 5.86, 17.73], [1.41, 1.45, 18.38], [5.88, 3.37, 19.03], [7.35, 5.27, 19.63], [2.94, 0.89, 20.34], [4.47, 2.81, 20.99], [2.94, 4.74, 21.64], [1.47, 0.35, 22.34], [5.88, 2.25, 22.94], [7.29, 4.17, 23.59], [5.88, 6.1, 24.24], [4.41, 1.66, 24.84], [2.94, 3.61, 25.54], [4.47, 5.54, 26.19], [5.7, 0.96, 26.93], [7.23, 2.97, 27.4], [5.84, 4.88, 28.13], [4.36, 0.36, 28.97], [2.87, 2.35, 29.25], [4.11, 4.42, 29.86], [8.31, 6.19, 31.3], [1.4, 1.58, 30.99], [5.58, 3.33, 31.43], [2.67, 0.02, 44.31], [4.14, 4.77, 44.42], [4.14, 4.77, 42.22], [2.68, 0.02, 42.24], [2.68, 0.02, 40.08], [4.15, 4.77, 40.09], [4.15, 4.77, 37.92], [2.68, 0.02, 37.92], [2.66, 0.03, 35.77], [4.14, 4.78, 35.75], [4.14, 4.76, 33.67], [2.69, 0.0, 33.61], [5.61, 0.02, 44.31], [7.08, 4.77, 44.42], [7.08, 4.77, 42.22], [5.61, 0.02, 42.24], [5.61, 0.02, 40.08], [7.08, 4.77, 40.09], [7.08, 4.78, 37.92], [5.61, 0.02, 37.91], [5.62, 0.03, 35.78], [7.09, 4.77, 35.75], [7.08, 4.79, 33.7], [5.6, 0.0, 33.52], [5.61, 3.19, 44.31], [4.14, 1.6, 44.42], [4.14, 1.6, 42.22], [5.61, 3.19, 42.24], [5.61, 3.19, 40.08], [4.15, 1.6, 40.09], [4.14, 1.6, 37.93], [5.61, 3.19, 37.91], [5.62, 3.17, 35.77], [4.15, 1.6, 35.74], [4.12, 1.59, 33.69], [5.61, 3.2, 33.61], [2.67, 3.19, 44.31], [1.21, 1.6, 44.42], [1.21, 1.6, 42.22], [2.68, 3.19, 42.24], [2.68, 3.19, 40.08], [1.21, 1.6, 40.09], [1.21, 1.6, 37.92], [2.68, 3.19, 37.91], [2.67, 3.18, 35.78], [1.2, 1.6, 35.74], [1.23, 1.63, 33.52], [2.69, 3.2, 33.6]], "largest_force_eV_per_A": 0.01}, "notes_on_the_results": {"known_limit": "Against measurements of liquid metals on crystals with a gap, this method's works of separation did worse than predicting no change. They are those of ideal, clean faces, and can be many times the measured ones, above all on diamond, SiC and nitrides. Our DFT code often warns that a k-mesh, which is shifted off Γ, lacks the crystal's symmetry. For 107 bulk crystals with that warning, the HSE06 gaps were within 0.1 eV of VASP's. Its effect on the slabs is untested. "}, "run_times": ["structure search with the learned potential PET-MAD and D3 (88 atoms): 170 s on 16 vCPUs (AMD EPYC).", "r²SCAN+rVV10 potentials and edges of a bulk crystal in our DFT code (8 atoms): 7 s on 16 vCPUs (AMD EPYC).", "HSE06 band edges of a bulk crystal in our DFT code (8 atoms): 20 s on 16 vCPUs (AMD EPYC).", "r²SCAN+rVV10 relaxation of a slab in our DFT code, 5 runs (40 to 88 atoms): 38 to 982 s each on 16 vCPUs (AMD EPYC, Intel Xeon).", "r²SCAN+rVV10 single point of a slab in our DFT code, 5 runs (40 to 88 atoms): 22 to 587 s each on 16 vCPUs (AMD EPYC, Intel Xeon)."]}